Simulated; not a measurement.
{"series": "Zn clusters on bare Ge(100), with buckled dimers (p(2×2))", "what_changes": "the number of atoms", "about": "These values are gathered from the members' own records, and the series may have further members that aren't given here. A pair of members is compared in the methods that have both. The methods disagree on it if two put it in opposite orders, each by more than any stated margin, and it's otherwise too close to tell if one is within that margin. Signs are counted likewise. A percentage is null where the mean size is within the margin. Agreement between methods doesn't show that they're right.", "quantities": [{"quantity": "binding of the last atom, against a lone adatom, in eV", "methods_and_checks": ["Slab DFT in our DFT code, on the lowest flat and heaped clusters that a search with learned potentials and DFT found. Each semilocal method relaxed those, and any hybrid's or VASP's values are single points. A positive binding is a gain. One that breaks or much stretches a bond of the slab counts as reacted, and is used only where no other was found, or where most clusters react. A cluster is heaped if an atom sits on top of others, or stands over 1.2 Å above one and clearly further from the slab, so an upright one counts. Any other is called flat, and can be tilted, puckered or even three-dimensional. Either may be a saddle. This method missed our own marks against measurements. In r²SCAN+rVV10, dimers' binding on metals had a median error of 47% (0.09 eV; always guessing the measured median gives 34%), too strong in 6 of 14, with the right sign in 10 of 11 changes over 0.1 eV. Lone atoms' binding, nearly all on metals, had a median error of 26% (0.53 eV; always guessing the measured median gives 15%), too strong in 21 of 26, with the right sign in 48 of 62 changes over 0.1 eV. Whether the flat cluster of six is the lower gave the observed wetting in 50 of 59 pairs, and wrongly said 'wets' in 9 and 'does not wet' in 0, while guessing that metals alone are wetted gets 50. No nitride, silica or passivated face was among these. The search can miss a form's lowest cluster, and the slab, its mesh or a sheet's cell can be too small. A search of twice the effort from another seed, on 25 random pairs whose surface mostly stays intact, ended over 0.1 eV lower for 8 of 129 structures and as much higher for 1 (by at most 1.2 eV, or 11% of that one's binding against free atoms). It found 6 forms that the first hadn't, and missed 3. With a denser mesh (and a metal one layer thicker) or a wider sheet, the binding per atom of 12 clusters of four against free atoms moved by at most 0.09 eV (2%). Heaped less flat moved by at most 0.11 eV (10% of its mean size), but for one case whose new search missed the lowest heap, by 2.0 eV."], "members": [{"member": "2 atoms", "note": "Its own record lists doubts.", "r²SCAN+rVV10": 0.25, "PBEsol": 0.35, "rev-vdW-DF2": 0.05, "HSE06+D3(BJ)": 0.25}, {"member": "3 atoms", "note": "Its own record lists doubts.", "r²SCAN+rVV10": 0.43, "PBEsol": 0.42, "rev-vdW-DF2": 0.28}, {"member": "4 atoms", "note": "Its own record lists doubts.", "r²SCAN+rVV10": 0.08, "PBEsol": 0.12, "rev-vdW-DF2": 0.04}, {"member": "5 atoms", "note": "Its own record lists doubts.", "r²SCAN+rVV10": 0.64, "PBEsol": 0.76, "rev-vdW-DF2": 0.35}, {"member": "6 atoms", "note": "Its heaped form reaches 2.4 Å deeper than the flat one, into the surface or a hollow of it, and so isn't a mound on top. Its own record lists doubts.", "r²SCAN+rVV10": 0.53, "PBEsol": 0.51, "rev-vdW-DF2": 0.36}], "agreement": {"margin": 0.05, "all methods": {"on_each_member's_sign": {"agree": 3, "disagree": 0, "too_close_to_tell": 2}, "on_each_pair's_order": {"agree": 8, "disagree": 0, "too_close_to_tell": 2}}, "PBEsol against r²SCAN+rVV10": {"on_each_member's_sign": {"agree": 5, "disagree": 0}, "on_each_pair's_order": {"agree": 10, "disagree": 0}, "mean_difference": 0.046, "mean_absolute_difference_as_percent_of_the_mean_size": 15.0, "mean_absolute_difference_in_changes_between_members_as_percent_of_their_mean_size": 27.9}, "rev-vdW-DF2 against r²SCAN+rVV10": {"on_each_member's_sign": {"agree": 3, "disagree": 0, "too_close_to_tell": 2}, "on_each_pair's_order": {"agree": 8, "disagree": 0, "too_close_to_tell": 2}, "mean_difference": -0.17, "mean_absolute_difference_as_percent_of_the_mean_size": 44.0, "mean_absolute_difference_in_changes_between_members_as_percent_of_their_mean_size": 39.3}}}, {"quantity": "energy per atom over the bulk metal, in eV", "methods_and_checks": ["Slab DFT in our DFT code, on the lowest flat and heaped clusters that a search with learned potentials and DFT found. Each semilocal method relaxed those, and any hybrid's or VASP's values are single points. A positive binding is a gain. One that breaks or much stretches a bond of the slab counts as reacted, and is used only where no other was found, or where most clusters react. A cluster is heaped if an atom sits on top of others, or stands over 1.2 Å above one and clearly further from the slab, so an upright one counts. Any other is called flat, and can be tilted, puckered or even three-dimensional. Either may be a saddle. This method missed our own marks against measurements. In r²SCAN+rVV10, dimers' binding on metals had a median error of 47% (0.09 eV; always guessing the measured median gives 34%), too strong in 6 of 14, with the right sign in 10 of 11 changes over 0.1 eV. Lone atoms' binding, nearly all on metals, had a median error of 26% (0.53 eV; always guessing the measured median gives 15%), too strong in 21 of 26, with the right sign in 48 of 62 changes over 0.1 eV. Whether the flat cluster of six is the lower gave the observed wetting in 50 of 59 pairs, and wrongly said 'wets' in 9 and 'does not wet' in 0, while guessing that metals alone are wetted gets 50. No nitride, silica or passivated face was among these. The search can miss a form's lowest cluster, and the slab, its mesh or a sheet's cell can be too small. A search of twice the effort from another seed, on 25 random pairs whose surface mostly stays intact, ended over 0.1 eV lower for 8 of 129 structures and as much higher for 1 (by at most 1.2 eV, or 11% of that one's binding against free atoms). It found 6 forms that the first hadn't, and missed 3. With a denser mesh (and a metal one layer thicker) or a wider sheet, the binding per atom of 12 clusters of four against free atoms moved by at most 0.09 eV (2%). Heaped less flat moved by at most 0.11 eV (10% of its mean size), but for one case whose new search missed the lowest heap, by 2.0 eV."], "members": [{"member": "2 atoms", "note": "Its own record lists doubts.", "r²SCAN+rVV10": 0.31, "PBEsol": 0.33, "rev-vdW-DF2": 0.22}, {"member": "3 atoms", "note": "Its own record lists doubts.", "r²SCAN+rVV10": 0.21, "PBEsol": 0.25, "rev-vdW-DF2": 0.14}, {"member": "4 atoms", "note": "Its own record lists doubts.", "r²SCAN+rVV10": 0.25, "PBEsol": 0.29, "rev-vdW-DF2": 0.15}, {"member": "5 atoms", "note": "Its own record lists doubts.", "r²SCAN+rVV10": 0.15, "PBEsol": 0.18, "rev-vdW-DF2": 0.1}, {"member": "6 atoms", "note": "Its heaped form reaches 2.4 Å deeper than the flat one, into the surface or a hollow of it, and so isn't a mound on top. Its own record lists doubts.", "r²SCAN+rVV10": 0.11, "PBEsol": 0.15, "rev-vdW-DF2": 0.07}], "agreement": {"margin": 0.04, "all methods": {"on_each_member's_sign": {"agree": 5, "disagree": 0}, "on_each_pair's_order": {"agree": 6, "disagree": 0, "too_close_to_tell": 4}}, "PBEsol against r²SCAN+rVV10": {"on_each_member's_sign": {"agree": 5, "disagree": 0}, "on_each_pair's_order": {"agree": 7, "disagree": 0, "too_close_to_tell": 3}, "mean_difference": 0.034, "mean_absolute_difference_as_percent_of_the_mean_size": 16.5, "mean_absolute_difference_in_changes_between_members_as_percent_of_their_mean_size": 10.0}, "rev-vdW-DF2 against r²SCAN+rVV10": {"on_each_member's_sign": {"agree": 5, "disagree": 0}, "on_each_pair's_order": {"agree": 7, "disagree": 0, "too_close_to_tell": 3}, "mean_difference": -0.07, "mean_absolute_difference_as_percent_of_the_mean_size": 34.0, "mean_absolute_difference_in_changes_between_members_as_percent_of_their_mean_size": 32.0}}}, {"quantity": "heaped less flat, for the whole cluster (positive if flat is lower), in eV", "methods_and_checks": ["Slab DFT in our DFT code, on the lowest flat and heaped clusters that a search with learned potentials and DFT found. Each semilocal method relaxed those, and any hybrid's or VASP's values are single points. A positive binding is a gain. One that breaks or much stretches a bond of the slab counts as reacted, and is used only where no other was found, or where most clusters react. A cluster is heaped if an atom sits on top of others, or stands over 1.2 Å above one and clearly further from the slab, so an upright one counts. Any other is called flat, and can be tilted, puckered or even three-dimensional. Either may be a saddle. This method missed our own marks against measurements. In r²SCAN+rVV10, dimers' binding on metals had a median error of 47% (0.09 eV; always guessing the measured median gives 34%), too strong in 6 of 14, with the right sign in 10 of 11 changes over 0.1 eV. Lone atoms' binding, nearly all on metals, had a median error of 26% (0.53 eV; always guessing the measured median gives 15%), too strong in 21 of 26, with the right sign in 48 of 62 changes over 0.1 eV. Whether the flat cluster of six is the lower gave the observed wetting in 50 of 59 pairs, and wrongly said 'wets' in 9 and 'does not wet' in 0, while guessing that metals alone are wetted gets 50. No nitride, silica or passivated face was among these. The search can miss a form's lowest cluster, and the slab, its mesh or a sheet's cell can be too small. A search of twice the effort from another seed, on 25 random pairs whose surface mostly stays intact, ended over 0.1 eV lower for 8 of 129 structures and as much higher for 1 (by at most 1.2 eV, or 11% of that one's binding against free atoms). It found 6 forms that the first hadn't, and missed 3. With a denser mesh (and a metal one layer thicker) or a wider sheet, the binding per atom of 12 clusters of four against free atoms moved by at most 0.09 eV (2%). Heaped less flat moved by at most 0.11 eV (10% of its mean size), but for one case whose new search missed the lowest heap, by 2.0 eV."], "members": [{"member": "3 atoms", "note": "Its own record lists doubts.", "r²SCAN+rVV10": 0.79, "PBEsol": 0.72, "rev-vdW-DF2": 0.61}, {"member": "4 atoms", "note": "Its own record lists doubts.", "r²SCAN+rVV10": 0.67, "PBEsol": 0.58, "rev-vdW-DF2": 0.58, "HSE06+D3(BJ)": 0.72}, {"member": "5 atoms", "note": "Its own record lists doubts.", "r²SCAN+rVV10": 1.29, "PBEsol": 1.22, "rev-vdW-DF2": 1.03}, {"member": "6 atoms", "note": "Its heaped form reaches 2.4 Å deeper than the flat one, into the surface or a hollow of it, and so isn't a mound on top. Its own record lists doubts.", "r²SCAN+rVV10": 0.94, "PBEsol": 0.72, "rev-vdW-DF2": 0.73, "HSE06+D3(BJ)": 0.72}], "agreement": {"margin": 0.05, "all methods": {"on_each_member's_sign": {"agree": 4, "disagree": 0}, "on_each_pair's_order": {"agree": 3, "disagree": 0, "too_close_to_tell": 3}}, "PBEsol against r²SCAN+rVV10": {"on_each_member's_sign": {"agree": 4, "disagree": 0}, "on_each_pair's_order": {"agree": 5, "disagree": 0, "too_close_to_tell": 1}, "mean_difference": -0.113, "mean_absolute_difference_as_percent_of_the_mean_size": 12.2, "mean_absolute_difference_in_changes_between_members_as_percent_of_their_mean_size": 23.4}, "rev-vdW-DF2 against r²SCAN+rVV10": {"on_each_member's_sign": {"agree": 4, "disagree": 0}, "on_each_pair's_order": {"agree": 5, "disagree": 0, "too_close_to_tell": 1}, "mean_difference": -0.185, "mean_absolute_difference_as_percent_of_the_mean_size": 20.1, "mean_absolute_difference_in_changes_between_members_as_percent_of_their_mean_size": 26.9}, "HSE06+D3(BJ) against r²SCAN+rVV10": {"on_each_member's_sign": {"agree": 2, "disagree": 0}, "on_each_pair's_order": {"agree": 0, "disagree": 0, "too_close_to_tell": 1}, "mean_difference": -0.085, "mean_absolute_difference_as_percent_of_the_mean_size": 16.8, "mean_absolute_difference_in_changes_between_members_as_percent_of_their_mean_size": 100.0}}}]}